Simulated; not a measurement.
{"formula": "Y4In3Ga", "space_group": "Pmm2", "property": "magnetic ordering temperature, exchange couplings and magnons", "method": {"name": "r²SCAN linear response, with a classical Monte Carlo", "program": "The DFT code and UppASD 6.0.2"}, "notes": ["The spins are turned slightly, with all the electrons free to relax, and the energy is mapped on E = −Σ J e·e over pairs of unit vectors, so a positive J favours parallel spins.", "The Curie–Weiss temperature is much rougher than an ordering temperature, and can have the wrong sign where couplings compete.", "A coupling's neighbours are the number of such pairs that an atom of its first site has, on average.", "An element's sites are numbered as they come in the structure."], "caution": "Some of these results are doubtful; see the notes after them.", "structure": {"cell": {"a": 4.286, "b": 4.492, "c": 11.31}, "sites": [["Y", "1a", 0, 0, 0], ["Y", "1b", 0, 0.5, 0.4952], ["Y", "1c", 0.5, 0, 0.2675], ["Y", "1d", 0.5, 0.5, 0.7823], ["In", "1a", 0, 0, 0.7201], ["In", "1b", 0, 0.5, 0.2106], ["In", "1c", 0.5, 0, 0.5511], ["Ga", "1d", 0.5, 0.5, 0.0536]], "relaxed_in": "r²SCAN", "starting_structure": "a guess, made by putting other elements into another crystal's structure, and relaxing or resizing it with learned potentials"}, "values": {"curie_temperature_K": 51, "mean_field_temperature_K": 56, "curie_weiss_temperature_K": 56, "model_keeps_the_order": true, "magnon_bandwidth_meV": 172, "mean_spins_with_what_they_induce_μB": {"Y1": 0.23, "Y2": 0.2, "Y3": 0.22, "Y4": 0.21}, "chief_couplings": [{"pair": "Y1–Y3", "distance_Å": 3.71, "neighbours": 2, "J_meV": 0.79}, {"pair": "Y2–Y4", "distance_Å": 3.89, "neighbours": 2, "J_meV": 0.44}, {"pair": "Y1–Y4", "distance_Å": 3.96, "neighbours": 4, "J_meV": 1.14}, {"pair": "Y2–Y3", "distance_Å": 4.03, "neighbours": 4, "J_meV": 0.84}, {"pair": "Y1–Y1", "distance_Å": 4.29, "neighbours": 2, "J_meV": 0.68}, {"pair": "Y1–Y1", "distance_Å": 4.49, "neighbours": 2, "J_meV": 0.74}, {"pair": "Y3–Y3", "distance_Å": 4.49, "neighbours": 2, "J_meV": 0.65}]}, "ground_state": {"method": "r²SCAN", "program": "dft", "energy_above_hull_meV_per_atom": 17, "magnetic_order": "ferromagnetic"}, "notes_on_the_results": {"notes": ["No d or f shell in it has a moment of over 0.25 μB, so the model takes the atoms with the largest moments for its spins. Such moments needn't act as rigid spins, so its temperatures may be far off.", "In this calculation it is a metal.", "All of one atom's couplings add up to: Y1 +16.5, Y2 +12.5, Y3 +14.8, Y4 +14.1 meV. The model fades them out between 12 and 24 Å, and each sum is of the faded ones, though the chief couplings are given whole. Couplings that aren't listed change these sums markedly.", "In the model this order is stable against every small turn, so no spiral, canting or other order lies lower.", "Moments this small change their size as they turn, which the model leaves out, so the temperatures may be wrong by a factor of two or more.", "The magnons are from linear spin-wave theory without anisotropy, and the stiffness D of ħω = Dq² is 907 meV Å², the geometric mean of three principal values that run from 730 to 1100. That is an exchange stiffness A of 1.4 pJ/m. But the long waves depend too much on distant couplings for that to be given as a value. The higher magnons would be broadened by the electrons' spin flips. The model holds these small moments at a fixed size, so its magnons may be far off.", "The response is on a k-mesh of 432 points, with a smearing of 0.1 eV.", "A metal's distant couplings converge slowly. In our test on 142 metals of up to 16 atoms, by the force theorem, a k-mesh 1.5 times as fine, with the couplings faded out by 36 Å, changed the mean-field temperature by a median 1%. It changed those stiffnesses and magnon speeds that we would give as values by a median 3%, and one in ten by over 14%, and it reversed the order's stability against small turns in 9 of the metals.", "The remaining notes are on the crystal's structure and ground state.", "Learned potentials relaxed some other structures of this formula and put them higher, and DFT didn't calculate them, so one may still be lower.", "DFT often gives a metal weak moments that the real one lacks, so this one's may not be real."]}, "run_times": {"this_property": ["r²SCAN single point (8 atoms, 72 k-points, spin-polarised, light settings): 10 s on 4 vCPUs (AMD EPYC).", "r²SCAN single point with exchange couplings (8 atoms, 432 k-points, spin-polarised): 29 min on 16 vCPUs (Intel Xeon).", "UppASD, classical Heisenberg Monte Carlo temperature scan with the model's ground state and spin waves (4 spins and 2,108 couplings per cell, supercells of some thousands of spins): 7.3 min on 2 vCPUs (AMD EPYC).", "Together these used 8.1 vCPU-hours."]}}